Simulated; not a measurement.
{"material": "I-42d CaGeN₂(001) on I4₁/amd BaCu₂O₂(001)", "family": "junctions of semiconductors and insulators", "design": {"substrate": "BaCu2O2", "film": "CaGeN2", "fit": 1}, "method": "One abrupt interface between two stoichiometric slabs in vacuum, at 0 K, with the film strained to the substrate. Indices are on the axes of each space group's standard setting. Each crystal was relaxed beforehand in r²SCAN+rVV10 in VASP. The learned potential PET-MAD ranked its faces and endings, and with D3 chose the arrangement, and but for magnetic metals and some other magnets set the film's thinning and inner displacements and each slab's far face, which DFT holds as they are. r²SCAN+rVV10 in our DFT code (PAW, 480 eV, dipole correction) relaxed up to 6 Å on each side of the interface, and the same atoms of each slab alone, for up to three pairs of endings. The values are those of the pair with the highest work of separation less the cost of its two cuts, which is the potential's less what the bare slabs gain in DFT. Band edges are those of the unstrained bulk crystals in HSE06, plus any spin–orbit shift from r²SCAN in VASP, lined up by the atoms' potentials in each slab's middle, and followed to the interface along any field there.", "check_against_measurements": {"summary": "The valence offsets were compared with published measurements on 103 pairs, whatever face was measured, and the conduction offsets on 40, many of them derived from measured gaps. They were 0.91 and 0.93 eV off (root mean square). Half of the valence offsets were within 0.38 eV, but 19 missed by over 1 eV, and the worst by 3.9 eV. Sorted afterwards, those with a face that is said to be made neutral by a partly filled plane, or with a warning of a field, did no better than predicting no change, and those with a gap of over 6 eV were about 1.2 eV off. The work and the dipole are unchecked. About a fifth of the library was added after this comparison: most of its magnets, ordered alloys and semimetals, every crystal of over 24 atoms, and those with Pr, Nd or a noble gas.", "properties": {"valence offset": {"bar": "missed, with a mean error in a change of 0.92 eV, against a bar of 0.35 and 1.76 for predicting no change", "least_change_taken_as_resolved": "0.95 eV"}, "conduction offset": {"bar": "missed, with a mean error in a change of 0.70 eV, against a bar of 0.35 and 1.42 for predicting no change", "least_change_taken_as_resolved": "0.95 eV"}}}, "known_limit": "Our DFT code often warns that a k-mesh, which is shifted off Γ, lacks the crystal's symmetry. For 107 bulk crystals with that warning, the HSE06 gaps were within 0.1 eV of VASP's. Its effect on the slabs is untested.", "warnings": ["Nothing tests how far the two crystals would react in time, or whether this interface could be grown. Other faces, endings or oxygen contents can give very different values."], "caution": "Some of these results are doubtful; see the notes after them.", "substrate": {"formula": "BaCu2O2", "space_group": "I4_1/amd", "lattice_lengths_A": [5.693, 5.693, 10.027], "face": "(001)", "cells_in_the_ending": 1, "outer_planes_before_relaxing": "Cu, BaO₂ at 1.3 Å, Cu₂ at 2.5 Å (the cut goes through a plane of Cu₂, and leaves it partly filled, with Cu)", "on_the_relaxed_bare_face": "each element's outermost atom lies at a depth of 0.0 Å for O, 0.0 Å for Ba and 0.0 Å for Cu", "hse06_gap_eV": 2.58, "r2scan_rvv10_gap_without_spin_orbit_coupling_eV": 1.58, "spin_orbit_coupling_included": true, "bare_ionisation_energy_eV": 4.2, "bare_electron_affinity_eV": 1.62}, "film": {"formula": "CaGeN2", "space_group": "I-42d", "lattice_lengths_A": [5.435, 5.435, 7.067], "face": "(001)", "cells_in_the_ending": 1, "outer_planes_before_relaxing": "N, CaGe at 0.9 Å, N₂ at 1.8 Å, CaGe at 2.7 Å (the cut goes through a plane of N₂, and leaves it partly filled, with N)", "on_the_relaxed_bare_face": "each element's outermost atom lies at a depth of 0.0 Å for N, 0.4 Å for Ca and 0.5 Å for Ge", "note": "The lattice lengths are the unstrained crystal's, and the bare levels the strained film's.", "hse06_gap_eV": 4.01, "r2scan_rvv10_gap_without_spin_orbit_coupling_eV": 3.28, "spin_orbit_coupling_included": true, "bare_ionisation_energy_eV": 5.63, "bare_electron_affinity_eV": 1.62}, "fit": "1 cell of CaGeN₂(001) on 1 of BaCu₂O₂(001), with [010] along [100], in 32.4 Å² and 84 atoms; the film is strained by +4.7% and +4.7% in the plane and −5.8% along its normal", "values": {"valence_offset_eV": -0.57, "conduction_offset_eV": 0.85, "work_of_separation_J_per_m2": 2.64, "shortest_distance_across_A": 1.85, "interface_dipole_eV": 0.86, "alignment": "straddling (type I), with the lower conduction edge in BaCu₂O₂ and the higher valence edge in BaCu₂O₂"}, "standard_errors": {}, "definitions": {"valence_offset_eV": "The film's valence edge less the substrate's.", "conduction_offset_eV": "The film's conduction edge less the substrate's.", "work_of_separation_J_per_m2": "The energy to part the interface into two relaxed slabs, with the film still strained.", "shortest_distance_across_A": "The shortest distance between an atom of the substrate and one of the film.", "interface_dipole_eV": "How far joining raises the film's levels against the substrate's, from where a common vacuum level puts them."}, "search": ["the learned potential PET-MAD, with D3's dispersion, relaxed 32 placings, and has a work of separation of 2.65 J/m² for this one", "BaCu₂O₂ ends, before relaxing and in one cell of its face, in Cu, BaO₂ at 1.3 Å, Cu₂ at 2.5 Å (the cut goes through a plane of Cu₂, and leaves it partly filled, with Cu)", "CaGeN₂ ends, before relaxing and in one cell of its face, in N, CaGe at 0.9 Å, N₂ at 1.8 Å, CaGe at 2.7 Å (the cut goes through a plane of N₂, and leaves it partly filled, with N)"], "other_endings": [], "bonding": "shortest distance across 1.85 Å (Ge–O, the film's atom first); contacts within 1.17 times their covalent radii and 0.7 Å of both atoms' shortest: Ge–O 3.1 per nm² at 1.85 Å, N–Cu 3.1 per nm² at 1.85 Å, Ca–O 3.1 per nm² at 2.29 Å, N–Ba 6.2 per nm² at 2.99–3.29 Å, Ge–Ba 3.1 per nm² at 3.56 Å", "structure": {"cell_A": [[5.693, 0.0, 0.0], [0.0, 5.693, 0.0], [0.0, 0.0, 50.4]], "symbols": "Cu O Ba O Cu Cu O Ba O Cu Cu O Ba O Cu Cu O Ba O Cu Cu O Ba O Cu Cu O Ba O Cu Cu O Ba O Cu Cu O Ba O Cu N Ca Ge N N Ca Ge N N Ca Ge N N Ca Ge N N Ca Ge N N Ca Ge N N Ca Ge N N Ca Ge N N Ca Ge N N Ca Ge N N Ca Ge N", "substrate_atoms": 40, "positions_from_the_learned_potential_A": [[5.68, 1.82, 6.91], [5.66, 0.02, 6.88], [2.85, 5.62, 6.84], [2.84, 2.89, 7.26], [4.2, 2.9, 8.46], [1.48, 2.89, 8.45], [5.69, 2.95, 9.52], [5.69, 0.01, 9.48], [2.84, 0.01, 9.56], [2.84, 4.25, 10.7], [2.85, 1.44, 10.72], [2.85, 2.85, 11.92], [0.0, 2.85, 12.02], [5.69, 5.69, 12.12], [1.42, 0.0, 13.27], [4.27, 0.0, 13.27], [2.85, 0.0, 14.42], [2.85, 2.85, 14.53], [5.69, 2.85, 14.63], [0.0, 1.42, 15.78], [0.0, 4.27, 15.78], [0.0, 0.0, 16.93], [2.85, 0.0, 17.03], [2.85, 2.85, 17.14], [4.27, 2.85, 18.29], [1.42, 2.85, 18.29], [0.0, 2.85, 19.44], [0.0, 0.0, 19.54], [2.85, 5.69, 19.64], [2.85, 4.27, 20.81], [2.85, 1.41, 20.81], [2.87, 2.84, 21.95], [0.04, 2.87, 22.06], [5.58, 0.15, 22.06], [1.34, 5.67, 23.15], [4.1, 5.65, 23.11], [2.71, 5.46, 24.3], [2.96, 2.68, 24.58], [0.28, 3.33, 24.8], [5.58, 5.17, 25.21], [4.87, 4.83, 43.56], [5.64, 2.81, 43.17], [3.33, 5.42, 43.01], [3.71, 1.41, 42.3], [1.99, 4.35, 42.3], [0.08, 5.57, 41.44], [2.78, 2.82, 41.49], [1.27, 1.92, 40.81], [4.13, 3.7, 40.5], [2.84, 5.65, 39.8], [5.62, 2.8, 39.8], [0.91, 4.22, 39.01], [4.75, 1.37, 38.94], [2.85, 2.8, 38.13], [0.0, 5.64, 38.13], [4.28, 4.71, 37.3], [1.42, 0.89, 37.3], [0.0, 2.8, 36.47], [2.85, 5.64, 36.47], [3.79, 1.38, 35.64], [1.91, 4.22, 35.64], [0.0, 5.64, 34.8], [2.85, 2.8, 34.81], [1.43, 1.86, 33.97], [4.27, 3.73, 33.97], [2.85, 5.64, 33.14], [0.0, 2.8, 33.14], [0.94, 4.22, 32.31], [4.76, 1.37, 32.32], [2.85, 2.8, 31.48], [0.0, 5.64, 31.48], [4.26, 4.72, 30.64], [1.39, 0.89, 30.61], [0.01, 2.85, 29.79], [2.85, 5.69, 29.82], [3.78, 1.49, 29.14], [1.99, 4.33, 28.81], [5.65, 5.67, 28.22], [2.96, 2.84, 28.12], [1.63, 1.95, 27.15], [4.48, 3.64, 27.33], [2.88, 5.61, 26.59], [5.68, 2.48, 26.42], [4.85, 0.92, 26.09]], "relaxed_positions_A": [[5.68, 1.82, 6.91], [5.66, 0.02, 6.88], [2.85, 5.62, 6.84], [2.84, 2.89, 7.26], [4.2, 2.9, 8.46], [1.48, 2.89, 8.45], [5.69, 2.95, 9.52], [5.69, 0.01, 9.48], [2.84, 0.01, 9.56], [2.84, 4.25, 10.7], [2.85, 1.44, 10.72], [2.85, 2.85, 11.92], [0.0, 2.85, 12.02], [5.69, 5.69, 12.12], [1.42, 0.0, 13.27], [4.27, 0.0, 13.27], [2.85, 0.0, 14.42], [2.85, 2.85, 14.53], [5.69, 2.85, 14.63], [0.0, 1.42, 15.78], [0.0, 4.27, 15.78], [0.0, 0.0, 16.93], [2.85, 0.0, 17.03], [2.85, 2.85, 17.14], [4.27, 2.85, 18.29], [1.42, 2.85, 18.29], [0.0, 2.85, 19.44], [0.0, 0.0, 19.54], [2.85, 5.69, 19.64], [2.85, 4.28, 20.81], [2.85, 1.41, 20.81], [2.86, 2.84, 21.95], [0.04, 2.86, 22.09], [5.59, 0.14, 22.05], [1.34, 5.66, 23.14], [4.11, 5.63, 23.1], [2.73, 5.45, 24.29], [2.96, 2.66, 24.58], [0.28, 3.35, 24.82], [5.57, 5.19, 25.2], [4.87, 4.84, 43.57], [5.64, 2.82, 43.18], [3.33, 5.43, 43.02], [3.7, 1.42, 42.32], [1.99, 4.36, 42.32], [0.07, 5.58, 41.46], [2.77, 2.83, 41.51], [1.27, 1.93, 40.82], [4.12, 3.71, 40.51], [2.84, 5.66, 39.81], [5.62, 2.8, 39.82], [0.91, 4.23, 39.02], [4.74, 1.38, 38.95], [2.85, 2.8, 38.15], [-0.0, 5.65, 38.15], [4.27, 4.71, 37.31], [1.42, 0.9, 37.31], [-0.0, 2.8, 36.48], [2.85, 5.65, 36.48], [3.78, 1.38, 35.66], [1.91, 4.22, 35.66], [-0.0, 5.65, 34.82], [2.85, 2.8, 34.82], [1.43, 1.87, 33.98], [4.27, 3.74, 33.99], [2.85, 5.65, 33.16], [-0.0, 2.8, 33.16], [0.94, 4.23, 32.33], [4.76, 1.38, 32.33], [2.85, 2.8, 31.49], [-0.0, 5.65, 31.49], [4.26, 4.73, 30.65], [1.39, 0.9, 30.63], [0.0, 2.86, 29.79], [2.85, 5.69, 29.83], [3.78, 1.49, 29.14], [1.99, 4.33, 28.83], [5.63, 5.69, 28.21], [2.95, 2.84, 28.13], [1.61, 1.96, 27.16], [4.46, 3.65, 27.34], [2.86, 5.59, 26.58], [5.67, 2.5, 26.43], [4.83, 0.94, 26.1]], "largest_force_eV_per_A": 0.078}, "notes_on_the_results": {"warnings": ["BaCu₂O₂'s bare levels, and so the dipole, are those of its partly filled plane, and may be far from a real surface's. So may the line-up, where the crystals hardly bond.", "In the slab of CaGeN₂, the elements' potentials have shifted from the bulk's by amounts that differ by 0.38 eV, and their mean places its edges.", "CaGeN₂'s bare levels, and so the dipole, are those of its partly filled plane, and may be far from a real surface's. So may the line-up, where the crystals hardly bond.", "Alone, the slab of BaCu₂O₂ has rearranged, moving an atom of Cu by 1.2 Å. Its bare levels are that slab's, and the work is measured against it."]}, "run_times": ["structure search with the learned potential PET-MAD and D3 (84 atoms): 201 s on 16 vCPUs (AMD EPYC).", "r²SCAN+rVV10 potentials and edges of a bulk crystal in our DFT code, 2 runs (8 to 10 atoms): 5 to 6 s each on 16 vCPUs (AMD EPYC).", "HSE06 band edges of a bulk crystal in our DFT code, 2 runs (8 to 10 atoms): 7 to 9 s each on 16 vCPUs (AMD EPYC, Intel Xeon).", "r²SCAN+rVV10 relaxation of a slab in our DFT code, 3 runs (40 to 84 atoms): 71 to 269 s each on 16 vCPUs (AMD EPYC, Intel Xeon).", "r²SCAN+rVV10 single point of a slab in our DFT code, 3 runs (40 to 84 atoms): 36 to 204 s each on 16 vCPUs (Intel Xeon)."]}